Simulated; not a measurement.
{"formula": "Ba3LaScS6", "space_group": "R-3c", "property": "band gap", "method": {"name": "HSE06, without phonons or spin–orbit coupling, but for the values that name the coupling", "program": "dft", "known_error": "In our tests on 150 semiconductors to which it gave 1 to 4 eV, HSE06 missed the measured gap by 0.3 eV on average, and was up to about 1 eV too narrow in ionic ones."}, "notes": ["HSE06's band edges were sought on its k-mesh, at points where the ground state's bands lie at or near their edges, and where its own levels pointed to a narrower gap. So a place that symmetry doesn't fix is usually taken from those bands, and is only rough.", "Coordinates of k are in the reciprocal axes of the conventional cell."], "structure": {"cell": {"a": 12.09, "c": 14.207}, "sites": [["Ba", "18e", 0.3749, 0, 0.25], ["La", "6a", 0, 0, 0.25], ["Sc", "6b", 0, 0, 0], ["S", "36f", 0.0241, 0.1827, 0.3899]], "relaxed_in": "r²SCAN+rVV10", "starting_structure": "a guess, made by putting other elements into another crystal's structure, and relaxing or resizing it with learned potentials"}, "values": {"band_gap_eV": 2.99, "gap_type": "indirect", "valence_top_at": "Γ", "conduction_bottom_at": "near k = (0.33, 0.33, 0)", "least_direct_gap_eV": 3.04, "least_direct_gap_at": "near k = (0.28, 0.28, 0)", "band_gap_with_spin_orbit_eV": 2.96}, "ground_state": {"method": "r²SCAN+rVV10", "program": "dft", "energy_above_hull_meV_per_atom": 0, "band_gap_eV": 2.36, "magnetic_order": "none"}, "notes_on_the_results": {"notes": ["The gap with spin–orbit coupling is HSE06's, less the 0.03 eV that the coupling takes from the gap in r²SCAN on this structure."]}, "run_times": {"this_property": ["HSE06 single point with band energies (22 atoms, 3×3×3 k-mesh, bands at 5 k-points): 53 s on 16 vCPUs (AMD EPYC).", "r²SCAN single point, 2 runs (22 atoms): 15 s (3×3×3 k-mesh) and 33 s (80 k-points) on 4 vCPUs (AMD EPYC).", "r²SCAN single point with band energies, 3 runs (22 atoms, 3×3×3 k-mesh): from 11 s (bands at 19 k-points) to 14 s (bands at 27 k-points) on 16 vCPUs (AMD EPYC), summing to 38 s.", "r²SCAN+SOC single point with band energies (22 atoms, 3×3×3 k-mesh, with a search for the band edges over many further k-points): 22 s on 16 vCPUs (AMD EPYC).", "Together these used 33 vCPU-minutes.", "Of these, the runs added for a study of the band edges with spin–orbit coupling (methods run: r²SCAN, r²SCAN+SOC) used 19 vCPU-minutes.", "A calculation may also rest on runs that weren't added for it."]}}